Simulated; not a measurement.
{"material": "amorphous Si₈₇Sc₁₃ oxide", "family": "silicate, aluminate and oxynitride glasses", "design": {"Al": 0, "Mg": 0, "Sr": 0, "La": 0, "Y": 0, "Sc": 13, "Ta": 0, "Ti": 0, "nitrogen": 0}, "nominal_atomic_percent": {"Si": 29.64, "Sc": 4.43, "O": 65.93}, "method": "One small cell of this glass, which a learned potential quenched from the melt. r²SCAN in the DFT code relaxed the atoms without spin, in a cell whose volume the potential had set, and HSE06 was run on the result. A gap lies between a cell's highest filled and lowest empty levels at Γ, so tail and defect states count. The formation energy is from the elements' crystals and O₂ and N₂ molecules, with no correction. The quench is many orders of magnitude faster than any real melt's, and the glass has no hydrogen or pores, so a deposited film may be denser or lighter. This composition may crystallise or unmix when it is really melted.", "check_against_measurements": "None of these values has been checked against measurements.", "atoms_in_the_cell": {"O": 54, "Sc": 4, "Si": 24}, "shows_crystalline_order": false, "formation_energy_ev_per_atom": -3.02, "r2scan_gap_ev": 4.511, "hse06_gap_ev": 5.894, "relaxation": {"converged": true, "steps": 7, "energy_change_ev": -0.112, "largest_force_left_ev_per_angstrom": 0.05}, "structure_from_the_learned_potential": {"cubic_cell_side_angstrom": 10.691, "positions_angstrom": {"O": [[10.273, 8.75, 8.915], [3.506, 0.694, 6.741], [6.828, 8.804, 3.87], [4.919, 2.266, 1.915], [5.781, 0.83, 5.535], [8.735, 4.552, 0.06], [10.492, 0.836, 9.007], [5.866, 10.345, 1.926], [4.514, 2.476, 8.437], [7.126, 9.45, 6.454], [1.873, 2.16, 8.001], [8.265, 1.091, 6.07], [7.886, 0.502, 3.479], [8.303, 9.415, 1.624], [8.041, 7.12, 5.467], [3.499, 0.065, 1.251], [9.152, 5.924, 3.327], [4.161, 8.985, 9.961], [10.537, 7.445, 4.961], [9.586, 5.054, 5.861], [3.829, 3.988, 3.523], [0.782, 2.958, 10.18], [3.44, 3.288, 6.146], [1.485, 3.158, 4.377], [4.112, 6.316, 10.378], [3.546, 1.485, 4.246], [6.576, 0.822, 8.084], [6.521, 5.628, 9.943], [9.883, 2.006, 4.288], [2.99, 8.501, 2.638], [1.013, 1.196, 2.633], [5.492, 0.991, 10.405], [5.566, 7.471, 5.93], [2.524, 4.652, 9.246], [3.131, 7.319, 5.193], [8.149, 4.76, 8.105], [0.121, 9.882, 0.464], [10.185, 3.173, 7.764], [3.943, 6.156, 7.584], [1.888, 9.993, 9.123], [9.766, 10.043, 4.908], [5.869, 7.378, 1.25], [10.679, 8.928, 2.71], [6.854, 3.027, 9.56], [4.15, 9.689, 4.697], [3.608, 8.717, 7.369], [2.858, 3.713, 1.026], [2.207, 7.379, 9.116], [0.885, 5.502, 0.371], [10.621, 3.616, 2.271], [10.586, 5.755, 8.169], [1.587, 9.415, 4.562], [9.781, 7.377, 0.708], [5.265, 4.801, 1.474]], "Sc": [[0.127, 6.952, 9.609], [1.712, 10.271, 2.036], [4.465, 8.72, 1.169], [9.818, 5.233, 1.571]], "Si": [[8.977, 0.767, 4.672], [3.251, 6.059, 9.045], [4.189, 3.72, 1.96], [9.775, 8.844, 1.324], [1.737, 4.19, 10.63], [6.89, 8.221, 5.415], [7.619, 4.468, 9.616], [9.641, 4.688, 7.447], [0.287, 10.062, 9.451], [3.328, 2.2, 7.369], [9.317, 6.312, 4.863], [4.086, 7.392, 6.528], [4.918, 0.846, 1.194], [6.927, 0.364, 6.593], [7.23, 9.91, 2.755], [0.058, 8.909, 4.372], [3.062, 3.022, 4.58], [5.864, 1.859, 9.105], [3.002, 8.637, 4.261], [5.539, 6.034, 0.452], [0.396, 2.528, 3.327], [0.457, 2.308, 8.722], [4.231, 0.482, 5.313], [3.016, 8.872, 8.874]]}}, "structure_relaxed_by_dft": {"cubic_cell_side_angstrom": 10.691, "positions_angstrom": {"O": [[10.278, 8.748, 8.914], [3.545, 0.712, 6.721], [6.815, 8.839, 3.882], [4.929, 2.274, 1.898], [5.812, 0.834, 5.499], [8.771, 4.569, 0.007], [10.496, 0.83, 9.01], [5.888, 10.372, 1.931], [4.511, 2.493, 8.43], [7.144, 9.477, 6.453], [1.881, 2.13, 7.984], [8.291, 1.122, 6.086], [7.879, 0.552, 3.493], [8.32, 9.406, 1.684], [8.038, 7.135, 5.468], [3.505, 0.066, 1.3], [9.179, 5.954, 3.328], [4.113, 8.922, 10.063], [10.528, 7.466, 4.991], [9.579, 5.051, 5.848], [3.832, 4.002, 3.505], [0.784, 2.946, 10.176], [3.443, 3.279, 6.126], [1.503, 3.152, 4.347], [4.113, 6.221, 10.337], [3.57, 1.495, 4.225], [6.574, 0.85, 8.063], [6.547, 5.627, 9.922], [9.89, 2.037, 4.288], [3.019, 8.474, 2.66], [1.006, 1.204, 2.619], [5.436, 0.964, 10.376], [5.562, 7.508, 5.95], [2.456, 4.643, 9.212], [3.116, 7.349, 5.235], [8.121, 4.69, 8.066], [0.116, 9.877, 0.479], [10.202, 3.167, 7.75], [3.927, 6.146, 7.566], [1.896, 9.989, 9.178], [9.757, 10.063, 4.859], [5.847, 7.332, 1.239], [0.011, 8.9, 2.705], [6.837, 3.02, 9.606], [4.14, 9.689, 4.712], [3.634, 8.715, 7.449], [2.86, 3.719, 1.012], [2.193, 7.353, 9.125], [0.874, 5.493, 0.383], [10.617, 3.618, 2.262], [10.526, 5.751, 8.174], [1.582, 9.434, 4.535], [9.774, 7.373, 0.705], [5.292, 4.778, 1.447]], "Sc": [[0.099, 6.925, 9.611], [1.693, 10.293, 2.032], [4.517, 8.721, 1.247], [9.798, 5.237, 1.564]], "Si": [[8.985, 0.802, 4.67], [3.225, 6.026, 9.021], [4.195, 3.725, 1.946], [9.78, 8.822, 1.339], [1.72, 4.189, 10.629], [6.899, 8.245, 5.425], [7.625, 4.454, 9.598], [9.618, 4.666, 7.432], [0.285, 10.051, 9.461], [3.335, 2.201, 7.355], [9.314, 6.322, 4.865], [4.086, 7.418, 6.559], [4.909, 0.854, 1.19], [6.944, 0.388, 6.575], [7.249, 9.947, 2.782], [0.049, 8.909, 4.362], [3.078, 3.026, 4.559], [5.855, 1.865, 9.098], [2.99, 8.638, 4.271], [5.534, 6.0, 0.411], [0.396, 2.546, 3.317], [0.464, 2.303, 8.718], [4.257, 0.496, 5.291], [3.002, 8.84, 8.943]]}}, "run_times": ["a learned potential's quench at 7 K/ps in LAMMPS, 4 melts to a run, 4 runs (399 to 402 atoms): 4,146 to 4,238 s each on 4 vCPUs (AMD EPYC).", "a learned potential's quench of 6 small cells in LAMMPS (82 atoms): 272 s on 4 vCPUs (AMD EPYC).", "r²SCAN relaxation, 6 runs (80 to 82 atoms): 15 to 47 s each on 16 vCPUs (AMD EPYC).", "r²SCAN single point, 6 runs (80 to 82 atoms): 7 to 16 s each on 16 vCPUs (AMD EPYC, Intel Xeon).", "HSE06 single point, 6 runs (80 to 82 atoms): 12 to 45 s each on 16 vCPUs (AMD EPYC, Intel Xeon)."]}